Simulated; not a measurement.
{"series": "Local modes of O_S–Ti_Mo in bulk 2H-MoS₂, by charge", "what_changes": "the charge", "about": "These values are gathered from the members' own records, and the series may have further members that aren't given here. A pair of members is compared in the methods that have both. The methods disagree on it if two put it in opposite orders, each by more than any stated margin, and it's otherwise too close to tell if one is within that margin. Signs are counted likewise. A percentage is null where the mean size is within the margin. Agreement between methods doesn't show that they're right.", "quantities": [{"quantity": "the harmonic wavenumber of the highest local vibrational mode of the defect's light atoms and their neighbours, in cm⁻¹", "methods_and_checks": ["Plane-wave PAW DFT in VASP, by finite displacements, in cells of 64 to 224 sites. Each method relaxes the defect itself, on one fixed lattice. A mode counts as local only outside the host's phonon bands, so a defect with none may still vibrate faster than one whose mode lies in a gap between them. Another method's value is for the mode that is highest in r²SCAN, though it may not be that method's own highest. It's r²SCAN's value times their ratio, which may be from a smaller cell or fewer k-points. A small v is a vacancy. For modes of heavier atoms, r²SCAN passed a check against 45 measured lines in semiconductors, with none in an oxide. It found no mode for one. Its harmonic values of the rest were 2.0% off on average and 9% at worst, and its changes between defects in one host were 8% off, with the right sign in 269 of the 270 that were over 3%. HSE06 was about 2% off, and PBEsol and RPBE 3 to 4% too low."], "members": [{"member": "-2", "note": "In r²SCAN it lies 16% above the host's phonon bands. The light atom with the largest share is O (81%), which is nearest to Ti at 2.02 Å and Mo at 2.05 Å.", "r²SCAN": 551.0, "HSE06": 560.0, "PBEsol": 539.0, "RPBE": 529.0}, {"member": "-1", "note": "In r²SCAN it lies 17% above the host's phonon bands. The light atom with the largest share is O (82%), which is nearest to Ti at 2.00 Å and Mo at 2.05 Å.", "r²SCAN": 556.0, "HSE06": 563.0, "PBEsol": 543.0, "RPBE": 533.0}, {"member": "0", "note": "In r²SCAN it lies 18% above the host's phonon bands. The light atom with the largest share is O (83%), which is nearest to Ti at 1.99 Å and Mo at 2.04 Å.", "r²SCAN": 561.0, "HSE06": 570.0, "PBEsol": 549.0, "RPBE": 538.0}], "agreement": {"margin": 10.0, "all methods": {"on_each_member's_sign": {"agree": 3, "disagree": 0}, "on_each_pair's_order": {"agree": 0, "disagree": 0, "too_close_to_tell": 3}}, "HSE06 against r²SCAN": {"on_each_member's_sign": {"agree": 3, "disagree": 0}, "on_each_pair's_order": {"agree": 0, "disagree": 0, "too_close_to_tell": 3}, "mean_difference": 8.33, "mean_absolute_difference_as_percent_of_the_mean_size": 1.5, "mean_absolute_difference_in_changes_between_members_as_percent_of_their_mean_size": null}, "PBEsol against r²SCAN": {"on_each_member's_sign": {"agree": 3, "disagree": 0}, "on_each_pair's_order": {"agree": 0, "disagree": 0, "too_close_to_tell": 3}, "mean_difference": -12.3, "mean_absolute_difference_as_percent_of_the_mean_size": 2.2, "mean_absolute_difference_in_changes_between_members_as_percent_of_their_mean_size": null}, "RPBE against r²SCAN": {"on_each_member's_sign": {"agree": 3, "disagree": 0}, "on_each_pair's_order": {"agree": 0, "disagree": 0, "too_close_to_tell": 3}, "mean_difference": -22.7, "mean_absolute_difference_as_percent_of_the_mean_size": 4.1, "mean_absolute_difference_in_changes_between_members_as_percent_of_their_mean_size": null}}}]}